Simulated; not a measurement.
{"material": "R-3m Y₂C(0001) on R3m InSe(0001)", "family": "metals on semiconductors and insulators", "design": {"substrate": "InSe R3m", "film": "Y2C", "fit": 1}, "method": "One abrupt interface between two stoichiometric slabs in vacuum, at 0 K, with the film strained to the substrate. Each crystal was relaxed beforehand in r²SCAN+rVV10 in VASP. The learned potential PET-MAD ranked its faces and endings, and with D3 chose the arrangement, and but for a ferromagnet set the film's thinning and inner displacements and each slab's far face, which DFT holds as they are. r²SCAN+rVV10 in our DFT code (PAW, 480 eV, dipole correction) relaxed up to 6 Å on each side of the interface, and the same atoms of each slab alone, for up to three pairs of endings. The values are those of the pair with the highest work of separation less what its two cuts cost in the potential. Band edges are those of the unstrained bulk crystals in HSE06, plus any spin–orbit shift from r²SCAN in VASP, lined up by the atoms' potentials in each slab's middle, and followed to the interface along any field there.", "check_against_measurements": {"summary": "The barriers were compared with published measurements on 249 pairs, whatever face was measured and with a pair's two barriers related by its measured gap, and were 0.45 eV off for electrons and 0.53 for holes (root mean square), with the largest misses on wide gaps. Their differences between two substrates under one metal beat predicting none, though for electrons only narrowly without the gaps of over 5 eV, but those between two metals on one substrate didn't: they were 0.44 eV off against 0.38, though 70% of those measured at 0.2 eV or more had the right sign. The works were compared with those of 62 pairs, mostly from liquid drops on ceramics or glass and then raised by 28% (the median by which the solid metals' calculated surface energies exceed their liquids' measured surface tensions), and were 0.76 J/m² too high on average, most of all on nitrides, SiC and diamond, and their differences were worse than predicting none (1.04 against 0.54 J/m²). The dipole is unchecked. Where two metals' barriers were calculated to differ by 0.65 eV or more, the measured difference was typically a third of that, so a ranking of metals is the calculation's, and may not hold in real contacts. The 25 electron barriers that were calculated at 0.6 eV or less, with 1.5 eV or more for holes, were 0.5 eV too low on average. About a fifth of the library was added after this comparison: most of its magnets, ordered alloys and semimetals, every crystal of over 24 atoms, and those with Pr, Nd or a noble gas. Eleven electron barriers with those metals, seven of them Cr's, were then 0.77 eV off, or 0.43 without Cr on BN, which was 2.2 eV too low. Three more were stopped unfinished.", "properties": {"electron barrier": {"bar": "missed, with an error in a change of substrate of 0.63 eV, against a bar of 0.40 and 1.31 for predicting no change", "least_change_taken_as_resolved": "0.65 eV"}, "hole barrier": {"bar": "missed, with an error in a change of substrate of 0.80 eV, against a bar of 0.40 and 1.71 for predicting no change", "least_change_taken_as_resolved": "0.8 eV"}}, "failed": {"a barrier's change between two metals on one substrate": "an error of 0.44 eV, against a bar of 0.40 and 0.38 for predicting no change", "work of separation": "an error in a change of 1.04 J/m², against a bar of 0.45 and 0.54 for predicting no change"}}, "known_limit": "Against measurements of liquid metals on crystals with a gap, this method's works of separation did worse than predicting no change. They are those of ideal, clean faces, and can be many times the measured ones, above all on diamond, SiC and nitrides. Our DFT code often warns that a k-mesh, which is shifted off Γ, lacks the crystal's symmetry. For 107 bulk crystals with that warning, the HSE06 gaps were within 0.1 eV of VASP's. Its effect on the slabs is untested.", "warnings": ["Nothing tests whether the two crystals would react, or whether this interface could be grown. Other faces, endings or oxygen contents can give very different values."], "caution": "Some of these results are doubtful; see the notes after them.", "substrate": {"formula": "InSe", "space_group": "R3m", "lattice_lengths_A": [4.022, 4.022, 25.297], "face": "(0001)", "cells_in_the_ending": 1, "outer_planes_before_relaxing": "Se, In at 1.3 Å", "hse06_gap_eV": 1.12, "spin_orbit_coupling_included": true, "bare_ionisation_energy_eV": 5.68, "bare_electron_affinity_eV": 4.55}, "film": {"formula": "Y2C", "space_group": "R-3m", "lattice_lengths_A": [3.61, 3.61, 18.305], "face": "(0001)", "cells_in_the_ending": 1, "outer_planes_before_relaxing": "Y, C at 1.3 Å, Y at 2.7 Å", "bare_work_function_eV": 4.15}, "fit": "4 cells of Y₂C(0001) on 3 of InSe(0001), with [11-20] along [10-10], in 42.0 Å² and 60 atoms; the film is strained by −3.5% and −3.5% in the plane and +1.9% along its normal", "values": {"electron_barrier_eV": -0.22, "hole_barrier_eV": 1.34, "work_of_separation_J_per_m2": 1.79, "shortest_distance_across_A": 2.93, "interface_dipole_eV": -0.19}, "standard_errors": {"electron_barrier_eV": 0.22, "hole_barrier_eV": 0.22}, "definitions": {"electron_barrier_eV": "The substrate's conduction edge less the Fermi level.", "hole_barrier_eV": "The Fermi level less the substrate's valence edge.", "work_of_separation_J_per_m2": "The energy to part the interface into two relaxed slabs, with the film still strained.", "shortest_distance_across_A": "The shortest distance between an atom of the substrate and one of the film.", "interface_dipole_eV": "How far joining raises the film's levels against the substrate's, from where a common vacuum level puts them.", "standard_errors": "Rough allowances for tied endings, a field in a slab or charge in r²SCAN's bands. They aren't statistical, and leave out the method's own error."}, "search": ["the learned potential PET-MAD, with D3's dispersion, relaxed 32 placings, and has a work of separation of 1.87 J/m² for this one", "InSe ends, before relaxing and in one cell of its face, in Se, In at 1.3 Å", "Y₂C ends, before relaxing and in one cell of its face, in Y, C at 1.3 Å, Y at 2.7 Å"], "other_endings": [], "bonding": "shortest distance across 2.93 Å (Y–Se, the film's atom first); contacts within 1.17 times their covalent radii and 0.7 Å of both atoms' shortest: Y–Se 21.4 per nm² at 2.93–3.00 Å, Y–In 4.8 per nm² at 3.50–3.53 Å", "structure": {"cell_A": [[0.0, 6.966, 0.0], [-6.033, -3.483, 0.0], [0.0, 0.0, 48.0]], "symbols": "Se In In Se Se In In Se Se In In Se Se In In Se Se In In Se Se In In Se Se In In Se Se In In Se Se In In Se Y C Y Y C Y Y C Y Y C Y Y C Y Y C Y Y C Y Y C Y", "substrate_atoms": 36, "positions_from_the_learned_potential_A": [[-2.01, 3.49, 7.22], [-4.02, 2.33, 8.5], [-4.02, 2.32, 11.29], [-0.0, 0.0, 12.56], [-4.02, 2.32, 15.67], [-2.01, 1.16, 16.93], [-2.01, 1.16, 19.72], [-4.02, 2.32, 20.99], [-2.01, 1.16, 24.1], [-4.03, 0.01, 25.24], [-0.06, 6.67, 27.96], [-2.09, -0.33, 29.65], [-4.02, 0.01, 7.22], [-6.03, -1.15, 8.5], [-0.0, 2.32, 11.29], [-2.01, 3.48, 12.56], [-0.0, 2.32, 15.67], [-4.02, -2.32, 16.93], [-4.02, -2.32, 19.72], [0.0, 2.32, 20.99], [-4.02, -2.32, 24.1], [-6.03, -3.48, 25.23], [-1.98, 3.52, 28.96], [-5.07, -2.07, 29.68], [-6.03, -3.48, 7.22], [-2.01, -1.15, 8.5], [-2.01, -1.16, 11.29], [-4.02, 0.0, 12.56], [-2.01, -1.16, 15.67], [-6.03, 1.16, 16.93], [0.0, 4.64, 19.72], [-2.01, -1.16, 20.99], [-0.0, 4.64, 24.1], [-2.0, 3.51, 25.66], [-4.11, -0.32, 27.97], [-5.15, 1.39, 29.66], [-3.13, 1.34, 40.78], [-2.12, -0.4, 39.43], [-4.13, -0.4, 38.03], [-2.09, -0.32, 34.52], [-4.1, -0.31, 33.14], [-3.09, 1.44, 31.78], [-3.13, 4.83, 40.78], [-2.12, 3.09, 39.43], [-4.13, 3.09, 38.03], [-2.09, 3.16, 34.53], [-4.1, 3.16, 33.17], [-3.09, 4.9, 31.81], [-0.11, 3.09, 40.78], [-5.14, -2.14, 39.43], [-1.12, 1.34, 38.03], [-5.1, -2.06, 34.52], [-1.09, 1.42, 33.17], [-0.08, 3.15, 31.8], [-0.11, 6.57, 40.78], [-5.14, 1.34, 39.43], [-1.12, 4.83, 38.03], [-5.1, 1.42, 34.53], [-1.08, 4.9, 33.18], [-0.08, 6.64, 31.8]], "relaxed_positions_A": [[-2.01, 3.49, 7.22], [-4.02, 2.33, 8.5], [-4.02, 2.32, 11.29], [0.0, 0.0, 12.56], [-4.02, 2.32, 15.67], [-2.01, 1.16, 16.93], [-2.01, 1.16, 19.72], [-4.02, 2.32, 20.99], [-2.01, 1.16, 24.1], [-4.02, 0.01, 25.23], [-0.07, 6.65, 27.98], [-2.12, -0.38, 29.63], [-4.02, 0.01, 7.22], [-6.03, -1.15, 8.5], [0.0, 2.32, 11.29], [-2.01, 3.48, 12.56], [0.0, 2.32, 15.67], [-4.02, -2.32, 16.93], [-4.02, -2.32, 19.72], [0.0, 2.32, 20.99], [-4.02, -2.32, 24.1], [-6.03, -3.48, 25.24], [-1.99, 3.38, 28.87], [-5.11, -2.09, 29.69], [-6.03, -3.48, 7.22], [-2.01, -1.15, 8.5], [-2.01, -1.16, 11.29], [-4.02, 0.0, 12.56], [-2.01, -1.16, 15.67], [-6.03, 1.16, 16.93], [0.0, 4.64, 19.72], [-2.01, -1.16, 20.99], [0.0, 4.64, 24.1], [-2.01, 3.5, 25.66], [-4.15, -0.35, 27.95], [-5.13, 1.38, 29.66], [-3.11, 1.38, 40.71], [-2.11, -0.36, 39.36], [-4.12, -0.36, 37.96], [-2.1, -0.34, 34.55], [-4.11, -0.34, 33.14], [-3.1, 1.41, 31.81], [-3.11, 4.86, 40.71], [-2.11, 3.12, 39.36], [-4.12, 3.12, 37.96], [-2.1, 3.14, 34.55], [-4.11, 3.14, 33.17], [-3.11, 4.88, 31.83], [-0.09, 3.12, 40.71], [-5.12, -2.1, 39.36], [-1.1, 1.38, 37.96], [-5.11, -2.08, 34.55], [-1.1, 1.4, 33.17], [-0.09, 3.14, 31.83], [-0.09, 6.61, 40.71], [-5.12, 1.38, 39.36], [-1.1, 4.86, 37.96], [-5.11, 1.4, 34.55], [-1.09, 4.88, 33.18], [-0.09, 6.62, 31.84]], "largest_force_eV_per_A": 0.051}, "notes_on_the_results": {"warnings": ["The Fermi level has reached r²SCAN's own conduction band, whose carriers hold it back, so the barriers are less sure. The edges are read just behind the relaxed atoms.", "A negative barrier's size isn't reliable, since the edges were corrected after the charge had settled, and the k-mesh misses the band's extremum. It means that there is little or no barrier, and that the other is about the gap.", "The interface has rearranged, moving an atom of Se in InSe by 1.6 Å. The work includes that, and another search could end elsewhere."]}, "run_times": ["structure search with the learned potential PET-MAD and D3 (60 atoms): 114 s on 16 vCPUs (AMD EPYC).", "r²SCAN+rVV10 potentials and edges of a bulk crystal in our DFT code (4 atoms): 8 s on 16 vCPUs (Intel Xeon).", "HSE06 band edges of a bulk crystal in our DFT code (4 atoms): 13 s on 16 vCPUs (AMD EPYC).", "r²SCAN+rVV10 relaxation of a slab in our DFT code, 2 runs (36 to 60 atoms): 35 to 190 s each on 16 vCPUs (AMD EPYC).", "r²SCAN+rVV10 single point of a slab in our DFT code, 2 runs (36 to 60 atoms): 46 to 167 s each on 16 vCPUs (AMD EPYC).", "r²SCAN+rVV10 relaxation of a slab in our DFT code (24 atoms): 68 s on 16 vCPUs (AMD EPYC).", "r²SCAN+rVV10 single point of a slab in our DFT code (24 atoms): 41 s on 16 vCPUs (AMD EPYC)."]}